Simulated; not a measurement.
{"formula": "K2CdGe2O6", "space_group": "C222_1", "property": "Bader charges", "method": {"name": "r²SCAN, with Bader's analysis of the density", "program": "our DFT code", "known_error": "In our tests on over 100 crystals, our DFT code's and VASP's mean charges of an element differed by 0.01 e in the median, and by about 0.3 e at most, in perchlorates, where our DFT code's match a calculation with all the electrons."}, "notes": ["A Bader charge is not an oxidation state: in a salt it's usually smaller, and in an alloy it also counts how the atoms share the space.", "Our own script averages the atoms' charges, and gives any maximum of the density on a bond between two like atoms of a non-metal or metalloid to those atoms.", "The remaining notes are on the crystal's structure and ground state.", "The gap in r²SCAN is typically 20 to 30% too narrow, by our tests."], "values": {"mean_charges_e": {"K": 0.87, "Cd": 1.27, "Ge": 2.42, "O": -1.31}, "mean_basin_volumes_Å3": {"K": 21.0, "Cd": 18.4, "Ge": 8.0, "O": 17.8}}, "structure": {"cell": {"a": 6.478, "b": 10.365, "c": 10.936}, "sites": [["K", "8c", 0.0993, 0.166, 0.0833], ["Cd", "4b", 0, 0.7874, 0.25], ["Ge", "8c", 0.1525, 0.4951, 0.137], ["O", "4a", 0.4955, 0, 0], ["O", "4b", 0, 0.4147, 0.25], ["O", "8c", 0.1423, 0.1068, 0.6038], ["O", "8c", 0.2263, 0.3537, 0.8136]], "relaxed_in": "r²SCAN", "starting_structure": "a guess, made by putting other elements into another crystal's structure, and relaxing or resizing it with learned potentials"}, "ground_state": {"method": "r²SCAN", "program": "our DFT code", "energy_above_hull_meV_per_atom": 2, "magnetic_order": "none"}, "run_times": {"this_property": ["Our DFT code, r²SCAN single point with Bader charges (22 atoms, 108 k-points): 62 s on 4 vCPUs (Intel Xeon)."]}}